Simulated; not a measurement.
{"reaction": "IrF6 + TiCl4 → IrClF5 + TiCl3F", "what": "Exchange of ligands in the gas: F on Ir changes places with Cl on the Ti of TiCl4.", "about": "One reaction of two uncharged molecules in the gas. The first is a precursor for atomic layer or chemical vapour deposition, a fragment of one or the product of its earlier exchanges, and the other a co-reactant, etchant, by-product or radical that it may meet. Such reactions run where doses overlap, and are only analogues of those on a surface. The reaction was listed by rule, so the same pair may react faster in another way, and its molecules may never have been made. Each is taken as a monomer, though some, such as BH3 and many of Al's, dimerise. Formulas show which atoms are joined, and no multiple bonds.", "method": {"program": "PySCF 2.15.1, in Gaussian basis sets with density fitting. Elements beyond Kr have scalar-relativistic core potentials, and lighter ones no relativity.", "search": "The learned potential OrbMol-v2 searched each molecule's shapes, conformers and spins. It sought the path from random guesses with the bonds half made, and by drawing the free molecules together, and followed each saddle down on both sides. Isomers of one complex are taken to interconvert freely.", "structures": "The lowest few forms of each molecule and the lowest path's saddles were relaxed in ωB97X-D3(BJ), in def2-TZVP with def2-SVP on C and H. So were that path's intermediates, and the reactants' complex and the deepest one where the potential binds them by over 34 kJ/mol, in one whole spin. That functional also gave the harmonic vibrations (by finite differences), the dipoles, the Mayer bond orders and the Hirshfeld charges, whose free atoms are spherical, spin-restricted Hartree–Fock ones.", "energies": "Single points on those structures in def2-TZVPD, with no counterpoise correction. ωB97M-V is the main method, and each molecule has the spin that is lowest in it. Open shells are unrestricted, and so is a singlet saddle, pair's complex or molecule with a partly filled d shell, where ωB97X-D3(BJ) finds that lower. Those states were tested for stability only in that functional, from which the others start. The d⁰ molecules of Cr, Ru and Os were tested too, unless a doubt says otherwise, but are taken as open shells only where all four functionals prefer that by 8 kJ/mol or more, since exact exchange favours it. Other singlet molecules are restricted and untested. r²SCAN has no exact exchange, and usually puts barriers too low. Spin–orbit coupling is left out, but for the levels of free O, OH and halogen atoms, which are from separate first-order PBE0 runs in our DFT code.", "CCSD(T)": "On restricted Hartree–Fock orbitals with a frozen core, in def2-TZVPP, plus MP2's change on going to def2-QZVPP. It isn't extrapolated to a complete basis. Transition metals' outer s and p shells, and the d shells of Ga to Br and In to I, are correlated in these valence bases with no counterpoise correction, which overbinds their saddles and complexes (by up to 26 kJ/mol, or 39%, in a few tests in MP2).", "thermal_terms": "Ideal gases at 1 bar, of rigid rotors with unscaled harmonic vibrations, each in one conformer. The entropy of modes under about 100 cm⁻¹ is damped by Grimme's formula. All the methods share these terms.", "rates": "Transition-state theory from the free reactants over each saddle, with Eckart's tunnelling. That is in series with their meeting, as hard spheres 5 Å across, and with the products' parting, by detailed balance with such a meeting (or for a single product, with its falling apart at kT/h). They're forward rates, in the limit of high pressure, with any complex in a steady state. An error of 10 kJ/mol changes one eightfold at 300 °C. The shared entropies' error can be tenfold too, and isn't in the spread."}, "known_errors": ["Against measurements on small molecules, ωB97M-V missed three of our five marks. Its reaction enthalpies are off by 7 kJ/mol on average (8%) in 27 cases with no transition metal, which passed, and by 20 (24%) in 14 with one, which missed. Its 16 rates of abstraction are off threefold on average, which passed. Its 12 other rates are off twentyfold, and their changes between like cases by 106%, which missed. The worst are its only two of transition metals: Ti(NMe2)4 with NH3 is ten million times too slow, for no known reason, and Fe(CO)4 with H2, which changes spin, 20,000 times too fast. Its 20 activation energies are off by 7 kJ/mol (42%), which missed. In that order CCSD(T), which lacks that Ti case, is off by 6%, 16%, elevenfold, eightfold and 21%. Four more cases have no calculated rate. Nearly all the rates are of silanes and germanes, and none is of Mo, W, Ru, Rh or Ir, nor of an exchange between centres, a silylation, an addition to an oxo or a transfer of O.", "In 47 random cases with a rate, most of them small, a separate search from other random starts gave one over ten times higher in 1 (2%), by 300,000 times, and over ten times lower in 2.", "DFT refines only the potential's lowest saddle for a stage, unless that fails. "], "molecules": {"IrF6": {"spin": "quartet", "reacting_bonds": ["Ir–F 1.83 Å, order 0.96"], "charges_e": ["Ir +0.87"], "dipole_D": 0.0, "symmetry_number": 24}, "TiCl4": {"spin": "singlet", "reacting_bonds": ["Ti–Cl 2.16 Å, order 1.20"], "dipole_D": 0.0, "symmetry_number": 12}, "IrClF5": {"spin": "quartet", "reacting_bonds": ["Ir–Cl 2.19 Å, order 1.17"], "charges_e": ["Ir +0.78"], "dipole_D": 1.96, "symmetry_number": 4}, "TiCl3F": {"spin": "singlet", "reacting_bonds": ["Ti–F 1.73 Å, order 1.03"], "dipole_D": 0.19, "symmetry_number": 3}}, "reaction_enthalpy_at_298_K_kJ_mol": {"ωB97M-V": -57.1, "PW6B95-D3(BJ)": -61.1, "PBE0-D3(BJ)": -59.5, "r²SCAN-D4": -58.6, "CCSD(T)": -55.7, "range": "5.4 kJ/mol, 9% of their mean size", "signs": "agree"}, "of_which_zero_point_kJ_mol": -0.9, "reaction_entropy_at_298_K_J_mol_K": 28.0, "ωB97M-V_reaction_free_energy_at_1_bar_kJ_mol": {"100 °C": -67.7, "200 °C": -70.7, "300 °C": -73.7, "400 °C": -76.7}, "paths": [{"whole_spin": "quartet", "tries": 240, "path": "The lowest found. A lower one may exist.", "stages": [{"saddle_between": "the reactants' complex and the products' complex, by descents in DFT", "imaginary_mode_cm-1": "89i", "enthalpy_over_the_free_reactants_at_298_K_kJ_mol": {"ωB97M-V": 66.7, "PW6B95-D3(BJ)": 70.8, "PBE0-D3(BJ)": 98.4, "r²SCAN-D4": 129.1, "range": "62.4 kJ/mol, 68% of their mean size", "signs": "agree"}, "of_which_zero_point_kJ_mol": -1.3, "entropy_at_298_K_J_mol_K": -135.7, "parting": ["Ir–F 2.92 Å, order 0.06", "Ti–Cl 2.46 Å, order 0.58"], "forming": ["Ir–Cl 3.40 Å, order 0.09", "Ti–F 1.77 Å, order 0.91"], "other_bonds_between_the_two": ["F–Ti 2.32 Å, order 0.21"], "charge_on_the_first_reactants_atoms_e": -0.11, "spin_on_them": 2.0, "structure_Å": "Ir 0.00 0.00 0.00; F 1.76 -0.43 -0.44; F 0.31 1.72 -0.51; F -0.34 -1.76 0.34; F 0.45 0.34 1.73; F -2.10 -1.34 -1.52; F -1.84 0.44 0.36; Ti -3.33 -0.07 -1.35; Cl -3.60 2.28 -1.21; Cl -4.61 -0.60 0.32; Cl -4.63 -0.49 -3.02; Cl -1.74 1.31 -2.62"}], "lowest_complexes_found": [{"what": "the products' complex", "enthalpy_over_the_free_reactants_at_298_K_kJ_mol": {"ωB97M-V": -94.2, "PW6B95-D3(BJ)": -87.7, "PBE0-D3(BJ)": -65.0, "r²SCAN-D4": -46.9, "range": "47.3 kJ/mol, 64% of their mean size", "signs": "agree"}, "entropy_at_298_K_J_mol_K": -141.7, "parting": ["Ir–F 3.60 Å, order 0.00", "Ti–Cl 3.94 Å, order 0.00"], "forming": ["Ir–Cl 2.27 Å, order 0.84", "Ti–F 1.73 Å, order 1.12"], "other_bonds_between_the_two": ["F–Ti 2.15 Å, order 0.30", "F–Ti 2.15 Å, order 0.30"], "charge_on_the_first_reactants_atoms_e": -0.25, "spin_on_them": 1.93}, {"what": "the reactants' complex", "enthalpy_over_the_free_reactants_at_298_K_kJ_mol": {"ωB97M-V": -44.2, "PW6B95-D3(BJ)": -37.3, "PBE0-D3(BJ)": -10.5, "r²SCAN-D4": 20.7, "range": "64.9 kJ/mol, 230% of their mean size", "signs": "differ"}, "entropy_at_298_K_J_mol_K": -139.1, "parting": ["Ir–F 2.02 Å, order 0.41", "Ti–Cl 2.43 Å, order 0.64"], "forming": ["Ir–Cl 3.95 Å, order 0.00", "Ti–F 1.98 Å, order 0.45"], "other_bonds_between_the_two": ["F–Ti 2.12 Å, order 0.36"], "charge_on_the_first_reactants_atoms_e": -0.22, "spin_on_them": 2.0}]}], "rates": {"°C": [100, 200, 300, 400], "log10_rate_constant_cm3_per_molecule_and_s": {"ωB97M-V": [-23.0, -20.9, -19.6, -18.6], "PW6B95-D3(BJ)": [-23.6, -21.4, -20.0, -19.0], "PBE0-D3(BJ)": [-27.4, -24.4, -22.5, -21.1], "r²SCAN-D4": [-31.7, -27.8, -25.3, -23.5], "range": [8.7, 6.9, 5.7, 4.9]}, "ωB97M-V_log10_chance_per_collision": [-13.3, -11.3, -10.0, -9.1], "ωB97M-V_limited_at_300_°C_by": "a saddle", "ωB97M-V_tunnelling_factor_at_the_highest_saddle": [1.0, 1.0, 1.0, 1.0]}, "doubts": ["An open 5d shell has strong spin–orbit coupling, which is left out, and can move these energies by tens of kJ/mol."], "run_times": ["search over shapes, conformers and spins, with the learned potential OrbMol-v2, 4 runs (5 to 7 atoms): 16 to 34 s each on 4 vCPUs (AMD EPYC, Intel Xeon).", "ωB97X-D3(BJ) relaxations and vibrations, and single points in four functionals, in PySCF, 2 runs (7 atoms): 3,245 to 5,541 s each on 16 vCPUs (AMD EPYC).", "ωB97X-D3(BJ) relaxations and vibrations, and single points in four functionals, in PySCF, 2 runs (5 atoms): 141 to 186 s each on 8 vCPUs (AMD EPYC).", "search for a reaction's path, with the learned potential OrbMol-v2, 2 runs (12 atoms): 363 to 506 s each on 16 vCPUs (AMD EPYC, Intel Xeon).", "ωB97X-D3(BJ) saddle search and vibrations, and single points in four functionals, in PySCF (12 atoms): 12,032 s on 16 vCPUs (Intel Xeon).", "ωB97X-D3(BJ) relaxation of a complex, its vibrations, and single points in four functionals, in PySCF, 2 runs (12 atoms): 6,279 to 8,693 s each on 16 vCPUs (AMD EPYC).", "CCSD(T) in a triple-zeta basis, and MP2 in that and a quadruple-zeta one, in PySCF, 2 runs (7 atoms): 3,029 to 5,488 s each on 16 vCPUs (AMD EPYC).", "CCSD(T) in a triple-zeta basis, and MP2 in that and a quadruple-zeta one, in PySCF, 2 runs (5 atoms): 345 to 423 s each on 8 vCPUs (AMD EPYC)."]}